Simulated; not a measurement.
{"property": "how strain changes a point defect's energies", "host": "polar orthorhombic HfO2", "formula": "HfO2", "defect": "Sr on a site of Hf paired with Ti on a site of Hf", "symbol": "Sr_Hf–Ti_Hf", "method": "Plane-wave PAW DFT, in a supercell of 144 sites with one k-point away from Γ, Gaussian smearing of 0.01 eV and no symmetry, at 0 K and without vibrations, dispersion or spin–orbit coupling. Each charge starts from its own lowest site, structure and spin, which a search of many sites, rebonded shapes and random moves had found in r²SCAN and HSE06, without strain and with an older build. HSE06 relaxed the atoms to 0.005 eV/Å without strain, and to 0.01 at each strain of the series. DD-r²SCAN and r²SCAN each moved the atoms again, without strain. Each method has its own lattice and elastic constants, and its cutoff's middle is 510 eV in HSE06, 570 eV in DD-r²SCAN and 570 eV in r²SCAN. DD-r²SCAN is a dielectric-dependent global hybrid on r²SCAN, whose 21.2% of exact exchange is the inverse of r²SCAN's optical permittivity. Each relaxed cell was searched for lower electronic states, with an open shell's net spin held. A strained one starts from the unstrained structure and magnetic order, so another form may come lower under strain. Dipoles come from the stress less the perfect supercell's, averaged over the defect's own symmetry. Charged formation energies have Kumagai and Oba's correction, with r²SCAN's static permittivity and its slope in the strain. Their dipoles take the band edge's own slope, in place of the program's estimated offset.", "known_error": "Against measurements, and as a share of their mean size, HSE06 missed the volumes of 12 dopants in Si, Ge, GaAs and diamond by 20% on average, the pressure shifts of 16 levels in Si, Ge, GaAs and InP by 19%, and the traceless dipoles of 6 defects in Si and diamond by 26%, with every clear sign right. Most of those levels' shifts are largely the band's own. No other host was checked, and so no oxide or nitride.", "definitions": "Strain and stress are positive in tension. The conventional cell's a lies along x and its b in the plane of x and y, and tensors are listed as xx, yy, zz, yz, xz and xy. The elastic dipole is minus the formation energy's slope in the strain, with the atoms' chemical potentials fixed. The relaxation volume is that energy's slope in the pressure, where 1 Å³ is 6.24 meV/GPa. It's the crystal's change of volume at a fixed number of sites. An atom's listed neighbours are only its nearest, and may leave out bonds that are over about a tenth longer. A charged defect's values depend on where its electrons go, and have the Fermi level tied to the valence band's top unless they name the conduction band. Where a strain splits either edge, dipoles and slopes take its mean, while the series takes the highest valence state and the lowest conduction one. Under biaxial strain the crystal is a film on the named plane with a free face, and under uniaxial stress a bar along the named direction with free sides, both by linear elasticity. The values hold only for the printed form and its copies under the host's symmetry. Any form on an unlike site or along an unlike bond wasn't strained, though it can lie close in energy and have slopes of the other sign.", "notes": ["At the charge -3: In the search this pair lay above its separated parts at every Fermi level, so it isn't bound, and would last only while they can't move.", "At the charge -4: In the search this pair lay above its separated parts at every Fermi level, so it isn't bound, and would last only while they can't move.", "By the search it can also take the charge 0, +1 and +2, at which it wasn't strained.", "All the methods share a supercell and k-point that needn't have the host's symmetry. Where an unpaired electron has nearly equal orbitals to choose from, that can pick one or turn the dipole."], "host_crystal": {"space_group": "Pca2_1", "a_b_c_Å": {"HSE06": [5.245, 5.034, 5.061], "DD-r²SCAN": [5.226, 5.017, 5.043], "r²SCAN": [5.246, 5.03, 5.059]}, "volume_per_atom_Å3": {"HSE06": 11.14, "DD-r²SCAN": 11.02, "r²SCAN": 11.12}, "bulk_modulus_GPa": {"HSE06": 222, "DD-r²SCAN": 235, "r²SCAN": 223}, "elastic_constants_in_HSE06_GPa": {"C11": 384, "C12": 146, "C13": 108, "C22": 425, "C23": 134, "C33": 416, "C44": 100, "C55": 93, "C66": 137}, "band_gap_eV": {"HSE06": 6.09, "DD-r²SCAN": 6.9, "r²SCAN": 4.94}, "gap_under_pressure_meV_per_GPa": {"HSE06": 8.8, "DD-r²SCAN": 11.3, "r²SCAN": 11.1}, "dipole_to_add_per_unit_charge_for_the_conduction_band_in_HSE06_eV": [-0.1, 2.9, 3.4, 0.0, 0.0, 0.0]}, "states": [{"charge": -2, "net_spin_μB": 0, "structure_in_HSE06": {"point_group_within_0.1_Å": "1", "in_words": "One Sr has 7 O at 2.24 to 2.48 Å, and lies on a site of Hf, which in the perfect crystal has 7 neighbours at a mean 2.15 Å. One Ti has 1 O at 1.76 Å and 5 O at 1.95 to 2.22 Å, and lies 0.16 Å from a site of Hf, which in the perfect crystal has 7 neighbours at a mean 2.15 Å. The host's other largest moves are O by 0.37 Å and O by 0.34 Å.", "nearest_atoms_Å": ["Sr -1.40 -1.25 -0.01", "Ti 1.40 1.25 0.01", "O 0.60 -0.07 -0.85", "O 1.83 0.33 1.68", "O 3.10 0.40 -0.69", "O 2.26 2.62 -1.27", "O -0.05 2.26 1.12", "O 2.54 2.70 1.23", "O -2.35 0.56 -0.92", "O -2.87 -2.46 1.32", "O -0.75 -0.34 2.13", "O -0.14 -2.80 -1.39", "O -0.03 -2.79 1.32", "O -3.05 -2.48 -1.39"]}, "Bader_charges_and_volumes_in_HSE06": "Sr +1.59 e and 14.0 Å³; Ti +2.40 e and 7.1 Å³; the perfect host's Hf +2.78 e and 9.7 Å³; the perfect host's O -1.39 e and 11.9 Å³", "elastic_dipole_eV": {"HSE06": [12.6, 18.6, 17.8, -4.5, 3.3, -2.0], "DD-r²SCAN": [12.7, 19.2, 18.0, -4.5, 3.1, -1.9], "r²SCAN": [12.1, 18.6, 17.7, -4.0, 2.7, -1.8]}, "relaxation_volume_Å3": {"HSE06": 11.7, "DD-r²SCAN": 11.2, "r²SCAN": 11.5}, "relaxation_volume_with_the_Fermi_level_at_the_conduction_band_Å3": {"HSE06": 8.8, "DD-r²SCAN": 7.6, "r²SCAN": 7.9}, "slopes_of_the_formation_energy": {"meV_per_%_of_biaxial_strain": {"(0 0 1)": {"HSE06": -208, "DD-r²SCAN": -210, "r²SCAN": -200}}, "meV_per_%_of_strain_under_uniaxial_stress": {"[1 0 0]": {"HSE06": -42, "DD-r²SCAN": -37, "r²SCAN": -34}}}}, {"charge": -3, "net_spin_μB": 1, "structure_in_HSE06": {"point_group_within_0.04_Å": "1", "in_words": "One Ti has 1 O at 1.88 Å, 5 O at 2.10 to 2.23 Å and 1 O at 2.49 Å, and lies on a site of Hf, which in the perfect crystal has 7 neighbours at a mean 2.15 Å. One Sr has 7 O at 2.24 to 2.49 Å, and lies 0.17 Å from a site of Hf, which in the perfect crystal has 7 neighbours at a mean 2.15 Å. The host's other largest moves are O by 0.43 Å and O by 0.32 Å. The largest moments, in μB, are 0.88 on Ti.", "nearest_atoms_Å": ["Sr 0.16 -1.26 -1.27", "Ti -0.16 1.25 1.27", "O 0.84 -0.28 0.86", "O -0.65 0.33 3.10", "O 1.31 2.27 2.41", "O -1.82 0.26 0.37", "O -1.34 2.66 2.44", "O -1.17 2.69 -0.10", "O -0.79 0.50 -2.29", "O -1.29 -2.50 0.02", "O 2.13 -0.28 -2.21", "O 1.54 -2.80 0.02", "O -1.46 -2.50 -2.70", "O 1.54 2.35 -0.18", "O 1.42 -2.87 -2.70"]}, "Bader_charges_and_volumes_in_HSE06": "Ti +2.08 e and 8.4 Å³; Sr +1.59 e and 13.9 Å³", "elastic_dipole_eV": {"HSE06": [14.5, 25.2, 25.0, -4.5, -0.5, 0.5], "DD-r²SCAN": [15.8, 26.4, 25.9, -4.6, -0.2, 0.3], "r²SCAN": [14.7, 25.0, 25.1, -4.4, -0.3, 0.3]}, "relaxation_volume_Å3": {"HSE06": 15.3, "DD-r²SCAN": 15.3, "r²SCAN": 15.4}, "relaxation_volume_with_the_Fermi_level_at_the_conduction_band_Å3": {"HSE06": 11.1, "DD-r²SCAN": 9.9, "r²SCAN": 10.0}, "slopes_of_the_formation_energy": {"meV_per_%_of_biaxial_strain": {"(0 0 1)": {"HSE06": -251, "DD-r²SCAN": -266, "r²SCAN": -247}}, "meV_per_%_of_strain_under_uniaxial_stress": {"[1 0 0]": {"HSE06": -30, "DD-r²SCAN": -31, "r²SCAN": -28}}}}, {"charge": -4, "net_spin_μB": 2, "structure_in_HSE06": {"point_group_within_0.04_Å": "1", "in_words": "One Ti has 6 O at 2.04 to 2.27 Å and 1 O at 2.46 Å, and lies on a site of Hf, which in the perfect crystal has 7 neighbours at a mean 2.15 Å. One Sr has 7 O at 2.25 to 2.52 Å, and lies 0.21 Å from a site of Hf, which in the perfect crystal has 7 neighbours at a mean 2.15 Å. The host's other largest moves are O by 0.45 Å and O by 0.35 Å. The largest moments, in μB, are 1.57 on Ti.", "nearest_atoms_Å": ["Sr 0.17 -1.28 -1.25", "Ti -0.17 1.27 1.25", "O 0.85 -0.46 0.87", "O 1.38 2.24 2.45", "O -0.64 0.31 3.14", "O -1.33 2.73 2.48", "O -0.81 0.42 -2.35", "O -1.84 0.15 0.27", "O -1.23 2.71 -0.15", "O -1.28 -2.57 0.00", "O 2.13 -0.32 -2.22", "O 1.54 2.31 -0.18", "O 1.55 -2.90 0.00", "O -1.44 -2.54 -2.72", "O 1.43 -2.90 -2.71"]}, "Bader_charges_and_volumes_in_HSE06": "Ti +1.65 e and 10.1 Å³; Sr +1.59 e and 13.9 Å³", "elastic_dipole_eV": {"HSE06": [17.3, 33.9, 32.4, -3.1, 0.8, -0.3], "DD-r²SCAN": [19.3, 35.7, 33.4, -3.1, 1.0, -0.8], "r²SCAN": [17.7, 33.2, 32.5, -3.1, 0.8, -0.2]}, "relaxation_volume_Å3": {"HSE06": 19.7, "DD-r²SCAN": 19.9, "r²SCAN": 19.7}, "relaxation_volume_with_the_Fermi_level_at_the_conduction_band_Å3": {"HSE06": 14.1, "DD-r²SCAN": 12.6, "r²SCAN": 12.6}, "slopes_of_the_formation_energy": {"meV_per_%_of_biaxial_strain": {"(0 0 1)": {"HSE06": -324, "DD-r²SCAN": -350, "r²SCAN": -314}}, "meV_per_%_of_strain_under_uniaxial_stress": {"[1 0 0]": {"HSE06": -20, "DD-r²SCAN": -26, "r²SCAN": -20}}}}], "levels": [{"transition": "(-2/-3)", "notes": ["These charges' lowest forms are different centres, on unlike sites, along unlike axes or with their parts exchanged. So this level and its shifts hold only if the defect can move from one to the other."], "above_the_valence_band_eV": {"HSE06": 4.16, "DD-r²SCAN": 4.49, "r²SCAN": 3.68}, "growth_of_its_distance_from_the_valence_band_meV_per_GPa": {"HSE06": 23, "DD-r²SCAN": 25, "r²SCAN": 24}, "growth_of_its_distance_from_the_conduction_band_meV_per_GPa": {"HSE06": -14, "DD-r²SCAN": -14, "r²SCAN": -13}}, {"transition": "(-3/-4)", "above_the_valence_band_eV": {"HSE06": 5.7, "DD-r²SCAN": 6.09, "r²SCAN": 4.83}, "growth_of_its_distance_from_the_valence_band_meV_per_GPa": {"HSE06": 27, "DD-r²SCAN": 28, "r²SCAN": 27}, "growth_of_its_distance_from_the_conduction_band_meV_per_GPa": {"HSE06": -19, "DD-r²SCAN": -17, "r²SCAN": -16}}], "agreement_of_the_methods": "Each of the defect's volumes and slopes has 3 methods. Of the 16 that aren't close to zero, they agree on every sign, and their range is a median 10% of the largest size. They agree on the order of the charges' volumes.", "series_in_HSE06": {"hydrostatic_pressure": {"volume_change_%": [-1.5, 0.0, 1.5], "pressure_GPa": [3.48, 0.0, -3.15], "band_gap_eV": [6.121, 6.085, 6.062], "charge_-2": {"change_in_formation_energy_meV": [233, 0, -242], "mean_distance_from_Sr_to_its_7_nearest_O_Å": [2.383, 2.399, 2.416], "mean_distance_from_Ti_to_its_2_nearest_O_Å": [1.872, 1.859, 1.853]}, "charge_-3": {"change_in_formation_energy_meV": [323, 0, -312], "mean_distance_from_Ti_to_its_2_nearest_O_Å": [1.996, 1.991, 1.987], "mean_distance_from_Sr_to_its_7_nearest_O_Å": [2.386, 2.401, 2.416]}, "charge_-4": {"change_in_formation_energy_meV": [415, 0, -395], "mean_distance_from_Ti_to_its_6_nearest_O_Å": [2.18, 2.19, 2.2], "mean_distance_from_Sr_to_its_5_nearest_O_Å": [2.347, 2.36, 2.373]}, "(-2/-3)_between_different_centres_above_the_valence_band_eV": [4.25, 4.16, 4.09], "(-3/-4)_above_the_valence_band_eV": [5.795, 5.703, 5.62]}, "biaxial_strain_on_(0 0 1)": {"strain_%": [-2.0, -1.0, 0.0, 1.0, 2.0], "stress_GPa": [-10.51, -5.04, 0.0, 4.52, 8.34], "volume_change_per_unit_strain": 1.42, "band_gap_eV": [6.093, 6.098, 6.085, 6.081, 6.102], "rise_of_the_valence_top_beyond_its_mean_slope_meV": [17, -2, 0, -3, -18], "charge_-2": {"change_in_formation_energy_meV": [287, 186, 0, -218, -447], "mean_distance_from_Sr_to_its_7_nearest_O_Å": [2.371, 2.384, 2.399, 2.415, 2.431], "mean_distance_from_Ti_to_its_2_nearest_O_Å": [1.894, 1.875, 1.859, 1.851, 1.851]}, "charge_-3": {"change_in_formation_energy_meV": [391, 242, 0, -252, -493], "mean_distance_from_Ti_to_its_2_nearest_O_Å": [2.004, 1.998, 1.991, 1.984, 1.979], "mean_distance_from_Sr_to_its_7_nearest_O_Å": [2.379, 2.389, 2.401, 2.414, 2.428]}, "charge_-4": {"change_in_formation_energy_meV": [497, 312, 0, -319, -603], "mean_distance_from_Ti_to_its_6_nearest_O_Å": [2.169, 2.18, 2.19, 2.2, 2.209], "mean_distance_from_Sr_to_its_5_nearest_O_Å": [2.336, 2.347, 2.36, 2.373, 2.388]}, "(-2/-3)_between_different_centres_above_the_valence_band_eV": [4.264, 4.216, 4.16, 4.126, 4.114], "(-3/-4)_above_the_valence_band_eV": [5.809, 5.773, 5.703, 5.637, 5.593]}, "uniaxial_stress_along_[1 0 0]": {"strain_%": [-1.0, 0.0, 1.0], "stress_GPa": [-3.36, 0.0, 3.11], "volume_change_per_unit_strain": 0.54, "band_gap_eV": [6.071, 6.085, 6.102], "charge_-2": {"change_in_formation_energy_meV": [32, 0, -47], "mean_distance_from_Sr_to_its_7_nearest_O_Å": [2.393, 2.399, 2.405], "mean_distance_from_Ti_to_its_2_nearest_O_Å": [1.867, 1.859, 1.854]}, "charge_-3": {"change_in_formation_energy_meV": [27, 0, -34], "mean_distance_from_Ti_to_its_2_nearest_O_Å": [1.996, 1.991, 1.987], "mean_distance_from_Sr_to_its_7_nearest_O_Å": [2.396, 2.401, 2.406]}, "charge_-4": {"change_in_formation_energy_meV": [20, 0, -25], "mean_distance_from_Ti_to_its_6_nearest_O_Å": [2.187, 2.19, 2.193], "mean_distance_from_Sr_to_its_5_nearest_O_Å": [2.356, 2.36, 2.364]}, "(-2/-3)_between_different_centres_above_the_valence_band_eV": [4.155, 4.16, 4.173], "(-3/-4)_above_the_valence_band_eV": [5.695, 5.703, 5.712]}}, "run_times": ["HSE06 relaxation and search for lower states of the perfect supercell, in the DFT code (144 atoms): 43 s on one H200.", "HSE06 relaxation and search for lower states, in the DFT code, 3 runs (144 atoms): 43 to 77 s each on one H100.", "HSE06 relaxations and searches for lower states under strain of the perfect supercell, in the DFT code, 3 runs (144 atoms): 71 to 142 s each on one H200.", "HSE06 relaxations and searches for lower states under strain, in the DFT code, 3 runs (144 atoms): 290 to 414 s each on one H100.", "DD-r²SCAN relaxation and search for lower states of the perfect supercell, in the DFT code (144 atoms): 57 s on one H100.", "DD-r²SCAN relaxation and search for lower states, in the DFT code, 3 runs (144 atoms): 56 to 93 s each on one H100.", "r²SCAN relaxation and search for lower states of the perfect supercell, in the DFT code (144 atoms): 171 s on 16 vCPUs (AMD EPYC).", "r²SCAN relaxation and search for lower states, in the DFT code, 3 runs (144 atoms): 237 to 559 s each on 16 vCPUs (AMD EPYC 9755, Intel Xeon 6975P-C, Intel Xeon Platinum 8488C)."]}